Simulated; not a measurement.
{"series": "On bare CaO(100), one Ca atom takes 2 Cl and then one py after another", "what_changes": "their number", "about": "These values are gathered from the members' own records, and the series may have further members that aren't given here. A pair of members is compared in the methods that have both. The methods disagree on it if two put it in opposite orders, each by more than any stated margin, and it's otherwise too close to tell if one is within that margin. Signs are counted likewise. A percentage is null where the mean size is within the margin. Agreement between methods doesn't show that they're right.", "quantities": [{"quantity": "the energy to take up the last ligand, in eV", "methods_and_checks": ["A model of a step in thermal atomic layer etching. Materials and reagents are varied systematically, so this pair needn't be a known or workable etch. Each value is the energy of its equation's right side less the left, so a large positive one is a very unfavourable step. What isn't in square brackets is a gas. Each gas is the one written molecule, though some would condense or form dimers, as those of Al and Ga do strongly. Plane-wave PAW DFT, with no zero-point terms. Learned potentials proposed the structures, r²SCAN+rVV10 converged them, and any other method is a single point on those. RPBE has no dispersion term, so can put a state that dispersion binds, as it does a large adsorbed molecule, far too high. This sort of step hasn't been checked against measurements on surfaces. With two or more ligands on the atom, one search alone can miss a far lower form. "], "members": [{"member": "1", "note": "[Ca with 2 Cl, 2 H] + pyridine → [Ca with 2 Cl and 1 py, 2 H]. py is pyridine. By a learned potential, the surface with 2 Cl and 1 py on its Ca atom and 2 H on its O atoms is metastable by about 0.3 eV.", "r²SCAN+rVV10": -0.91, "HSE06-D3(BJ)": -0.98, "rev-vdW-DF2": -0.82, "RPBE": -0.18, "ωB97M-V": -0.95}, {"member": "2", "note": "[Ca with 2 Cl and 1 py, 2 H] + pyridine → [Ca with 2 Cl and 2 py, 2 H]. With 2 Cl and 2 py, the Ca atom has moved 3.2 Å from its site, and is already partly removed. py is pyridine. By a learned potential, the surface with 2 Cl and 2 py on its Ca atom and 2 H on its O atoms is metastable by about 1.0 eV. Its own record lists a doubt.", "r²SCAN+rVV10": -0.08, "HSE06-D3(BJ)": -0.15, "rev-vdW-DF2": -0.07, "RPBE": 0.58, "ωB97M-V": -0.13}], "agreement": {"margin": 0.03, "all methods but RPBE": {"on_each_member's_sign": {"agree": 2, "disagree": 0}, "on_each_pair's_order": {"agree": 1, "disagree": 0}}, "all methods": {"on_each_member's_sign": {"agree": 1, "disagree": 1}, "on_each_pair's_order": {"agree": 1, "disagree": 0}}, "HSE06-D3(BJ) against r²SCAN+rVV10": {"on_each_member's_sign": {"agree": 2, "disagree": 0}, "on_each_pair's_order": {"agree": 1, "disagree": 0}, "mean_difference": -0.07, "mean_absolute_difference_as_percent_of_the_mean_size": 14.1, "mean_absolute_difference_in_changes_between_members_as_percent_of_their_mean_size": 0.0}, "rev-vdW-DF2 against r²SCAN+rVV10": {"on_each_member's_sign": {"agree": 2, "disagree": 0}, "on_each_pair's_order": {"agree": 1, "disagree": 0}, "mean_difference": 0.05, "mean_absolute_difference_as_percent_of_the_mean_size": 10.1, "mean_absolute_difference_in_changes_between_members_as_percent_of_their_mean_size": 9.6}, "ωB97M-V against r²SCAN+rVV10": {"on_each_member's_sign": {"agree": 2, "disagree": 0}, "on_each_pair's_order": {"agree": 1, "disagree": 0}, "mean_difference": -0.045, "mean_absolute_difference_as_percent_of_the_mean_size": 9.1, "mean_absolute_difference_in_changes_between_members_as_percent_of_their_mean_size": 1.2}, "RPBE against r²SCAN+rVV10": {"on_each_member's_sign": {"agree": 1, "disagree": 1}, "on_each_pair's_order": {"agree": 1, "disagree": 0}, "mean_difference": 0.695, "mean_absolute_difference_as_percent_of_the_mean_size": 140.4, "mean_absolute_difference_in_changes_between_members_as_percent_of_their_mean_size": 8.4}}}, {"quantity": "the energy for the atom to leave with its ligands, in eV", "methods_and_checks": ["A model of a step in thermal atomic layer etching. Materials and reagents are varied systematically, so this pair needn't be a known or workable etch. Each value is the energy of its equation's right side less the left, so a large positive one is a very unfavourable step. What isn't in square brackets is a gas. Each gas is the one written molecule, though some would condense or form dimers, as those of Al and Ga do strongly. Plane-wave PAW DFT, with no zero-point terms. Learned potentials proposed the structures, r²SCAN+rVV10 converged them, and any other method is a single point on those. RPBE has no dispersion term, so can put a state that dispersion binds, as it does a large adsorbed molecule, far too high. This sort of step hasn't been checked against measurements on surfaces. With two or more ligands on the atom, one search alone can miss a far lower form. "], "members": [{"member": "1", "note": "[Ca with 2 Cl and 1 py, 2 H] → [vacancy, 2 H] + CaCl₂(py). By a learned potential, the surface with 2 Cl and 1 py on its Ca atom and 2 H on its O atoms is metastable by about 0.3 eV.", "r²SCAN+rVV10": 4.22, "HSE06-D3(BJ)": 4.7, "rev-vdW-DF2": 3.77, "RPBE": 2.18, "ωB97M-V": 4.24}, {"member": "2", "note": "[Ca with 2 Cl and 2 py, 2 H] → [vacancy, 2 H] + CaCl₂(py)₂. With 2 Cl and 2 py, the Ca atom has moved 3.2 Å from its site, and is already partly removed. By a learned potential, the surface with 2 Cl and 2 py on its Ca atom and 2 H on its O atoms is metastable by about 1.0 eV. Its own record lists a doubt.", "r²SCAN+rVV10": 3.17, "HSE06-D3(BJ)": 3.72, "rev-vdW-DF2": 2.77, "RPBE": 0.82, "ωB97M-V": 3.24}], "agreement": {"margin": 0.03, "all methods but RPBE": {"on_each_member's_sign": {"agree": 2, "disagree": 0}, "on_each_pair's_order": {"agree": 1, "disagree": 0}}, "all methods": {"on_each_member's_sign": {"agree": 2, "disagree": 0}, "on_each_pair's_order": {"agree": 1, "disagree": 0}}, "HSE06-D3(BJ) against r²SCAN+rVV10": {"on_each_member's_sign": {"agree": 2, "disagree": 0}, "on_each_pair's_order": {"agree": 1, "disagree": 0}, "mean_difference": 0.515, "mean_absolute_difference_as_percent_of_the_mean_size": 13.9, "mean_absolute_difference_in_changes_between_members_as_percent_of_their_mean_size": 6.7}, "rev-vdW-DF2 against r²SCAN+rVV10": {"on_each_member's_sign": {"agree": 2, "disagree": 0}, "on_each_pair's_order": {"agree": 1, "disagree": 0}, "mean_difference": -0.425, "mean_absolute_difference_as_percent_of_the_mean_size": 11.5, "mean_absolute_difference_in_changes_between_members_as_percent_of_their_mean_size": 4.8}, "ωB97M-V against r²SCAN+rVV10": {"on_each_member's_sign": {"agree": 2, "disagree": 0}, "on_each_pair's_order": {"agree": 1, "disagree": 0}, "mean_difference": 0.045, "mean_absolute_difference_as_percent_of_the_mean_size": 1.2, "mean_absolute_difference_in_changes_between_members_as_percent_of_their_mean_size": 4.8}, "RPBE against r²SCAN+rVV10": {"on_each_member's_sign": {"agree": 2, "disagree": 0}, "on_each_pair's_order": {"agree": 1, "disagree": 0}, "mean_difference": -2.19, "mean_absolute_difference_as_percent_of_the_mean_size": 59.4, "mean_absolute_difference_in_changes_between_members_as_percent_of_their_mean_size": 29.5}}}, {"quantity": "the energy of the whole removal from this site, in eV", "methods_and_checks": ["A model of a step in thermal atomic layer etching. Materials and reagents are varied systematically, so this pair needn't be a known or workable etch. Each value is the energy of its equation's right side less the left, so a large positive one is a very unfavourable step. What isn't in square brackets is a gas. Each gas is the one written molecule, though some would condense or form dimers, as those of Al and Ga do strongly. Plane-wave PAW DFT, with no zero-point terms. Learned potentials proposed the structures, r²SCAN+rVV10 converged them, and any other method is a single point on those. RPBE has no dispersion term, so can put a state that dispersion binds, as it does a large adsorbed molecule, far too high. This sort of step hasn't been checked against measurements on surfaces. With two or more ligands on the atom, one search alone can miss a far lower form. "], "members": [{"member": "1", "note": "[surface] + 2 HCl + pyridine → [vacancy, 2 H] + CaCl₂(py).", "r²SCAN+rVV10": -1.13, "HSE06-D3(BJ)": -0.97, "rev-vdW-DF2": -0.99, "RPBE": -1.3, "ωB97M-V": -1.08}, {"member": "2", "note": "[surface] + 2 HCl + 2 pyridine → [vacancy, 2 H] + CaCl₂(py)₂. Its own record lists a doubt.", "r²SCAN+rVV10": -2.25, "HSE06-D3(BJ)": -2.1, "rev-vdW-DF2": -2.05, "RPBE": -2.08, "ωB97M-V": -2.2}], "agreement": {"margin": 0.03, "all methods but RPBE": {"on_each_member's_sign": {"agree": 2, "disagree": 0}, "on_each_pair's_order": {"agree": 1, "disagree": 0}}, "all methods": {"on_each_member's_sign": {"agree": 2, "disagree": 0}, "on_each_pair's_order": {"agree": 1, "disagree": 0}}, "HSE06-D3(BJ) against r²SCAN+rVV10": {"on_each_member's_sign": {"agree": 2, "disagree": 0}, "on_each_pair's_order": {"agree": 1, "disagree": 0}, "mean_difference": 0.155, "mean_absolute_difference_as_percent_of_the_mean_size": 9.2, "mean_absolute_difference_in_changes_between_members_as_percent_of_their_mean_size": 0.9}, "rev-vdW-DF2 against r²SCAN+rVV10": {"on_each_member's_sign": {"agree": 2, "disagree": 0}, "on_each_pair's_order": {"agree": 1, "disagree": 0}, "mean_difference": 0.17, "mean_absolute_difference_as_percent_of_the_mean_size": 10.1, "mean_absolute_difference_in_changes_between_members_as_percent_of_their_mean_size": 5.4}, "ωB97M-V against r²SCAN+rVV10": {"on_each_member's_sign": {"agree": 2, "disagree": 0}, "on_each_pair's_order": {"agree": 1, "disagree": 0}, "mean_difference": 0.05, "mean_absolute_difference_as_percent_of_the_mean_size": 3.0, "mean_absolute_difference_in_changes_between_members_as_percent_of_their_mean_size": 0.0}, "RPBE against r²SCAN+rVV10": {"on_each_member's_sign": {"agree": 2, "disagree": 0}, "on_each_pair's_order": {"agree": 1, "disagree": 0}, "mean_difference": 0.0, "mean_absolute_difference_as_percent_of_the_mean_size": 10.1, "mean_absolute_difference_in_changes_between_members_as_percent_of_their_mean_size": 30.4}}}, {"quantity": "the energy of the whole removal from the bulk crystal, in eV", "methods_and_checks": ["A model of a step in thermal atomic layer etching. Materials and reagents are varied systematically, so this pair needn't be a known or workable etch. Each value is the energy of its equation's right side less the left, so a large positive one is a very unfavourable step. What isn't in square brackets is a gas. Each gas is the one written molecule, though some would condense or form dimers, as those of Al and Ga do strongly. Plane-wave PAW DFT, with no zero-point terms. Learned potentials proposed the structures, r²SCAN+rVV10 converged them, and any other method is a single point on those. RPBE has no dispersion term, so can put a state that dispersion binds, as it does a large adsorbed molecule, far too high. This sort of step hasn't been checked against measurements on surfaces. With two or more ligands on the atom, one search alone can miss a far lower form. "], "members": [{"member": "1", "note": "[Ca's share of the crystal] + 2 HCl + pyridine → CaCl₂(py) + H₂O.", "r²SCAN+rVV10": -0.33, "HSE06-D3(BJ)": -0.24, "rev-vdW-DF2": -0.31, "RPBE": -0.93, "ωB97M-V": -0.36}, {"member": "2", "note": "[Ca's share of the crystal] + 2 HCl + 2 pyridine → CaCl₂(py)₂ + H₂O. Its own record lists a doubt.", "r²SCAN+rVV10": -1.45, "HSE06-D3(BJ)": -1.37, "rev-vdW-DF2": -1.38, "RPBE": -1.7, "ωB97M-V": -1.49}], "agreement": {"margin": 0.03, "all methods but RPBE": {"on_each_member's_sign": {"agree": 2, "disagree": 0}, "on_each_pair's_order": {"agree": 1, "disagree": 0}}, "all methods": {"on_each_member's_sign": {"agree": 2, "disagree": 0}, "on_each_pair's_order": {"agree": 1, "disagree": 0}}, "HSE06-D3(BJ) against r²SCAN+rVV10": {"on_each_member's_sign": {"agree": 2, "disagree": 0}, "on_each_pair's_order": {"agree": 1, "disagree": 0}, "mean_difference": 0.085, "mean_absolute_difference_as_percent_of_the_mean_size": 9.6, "mean_absolute_difference_in_changes_between_members_as_percent_of_their_mean_size": 0.9}, "rev-vdW-DF2 against r²SCAN+rVV10": {"on_each_member's_sign": {"agree": 2, "disagree": 0}, "on_each_pair's_order": {"agree": 1, "disagree": 0}, "mean_difference": 0.045, "mean_absolute_difference_as_percent_of_the_mean_size": 5.1, "mean_absolute_difference_in_changes_between_members_as_percent_of_their_mean_size": 4.5}, "ωB97M-V against r²SCAN+rVV10": {"on_each_member's_sign": {"agree": 2, "disagree": 0}, "on_each_pair's_order": {"agree": 1, "disagree": 0}, "mean_difference": -0.035, "mean_absolute_difference_as_percent_of_the_mean_size": 3.9, "mean_absolute_difference_in_changes_between_members_as_percent_of_their_mean_size": 0.9}, "RPBE against r²SCAN+rVV10": {"on_each_member's_sign": {"agree": 2, "disagree": 0}, "on_each_pair's_order": {"agree": 1, "disagree": 0}, "mean_difference": -0.425, "mean_absolute_difference_as_percent_of_the_mean_size": 47.8, "mean_absolute_difference_in_changes_between_members_as_percent_of_their_mean_size": 31.3}}}]}